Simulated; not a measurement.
{"property": "nucleation of a metal on a surface: a small cluster, flat against heaped", "metal": "Mo", "atoms": 6, "substrate": "monolayer WSe₂", "series": ["Mo clusters on monolayer WSe₂, by the number of atoms", "Clusters of 6 atoms on monolayer WSe₂, by the metal", "Clusters of 6 Mo atoms, by the substrate"], "slab": "It's one free-standing layer. Its cell has 48 atoms.", "method": "Plane-wave PAW DFT, with a dipole correction, a 2×2 k-mesh and 0.03 eV of Gaussian smearing, from which the energies are extrapolated to none. r²SCAN+rVV10 (cutoff 450 eV) chose the structures. PBEsol (420 eV) and rev-vdW-DF2 (420 eV) relaxed those again wherever they give a value, with no wider search. Each of these has its own lattice constant. HSE06+D3(BJ) (420 eV) gives single points on r²SCAN+rVV10's structures. In the DFT code each final energy had a search for lower electronic states with collinear spins, which doesn't try every magnetic order. There is no spin–orbit, zero-point or thermal term, and no vibrations were calculated. The free atom is in each method's lowest state, which needn't be the real atom's.", "search": "The learned potentials PET-MAD-S v1.6.0 and PET-OMat-S v1.0.0 (with D3) and a third one relaxed 490 random, grown and altered starts, and any that split or came within 4.3 Å of its periodic image was dropped. r²SCAN+rVV10 at 450 eV on a 1×1 k-mesh shifted off Γ began to relax 24 of their low structures, and went on with 3, of which 3 had the full settings. A potential also chose some of the relaxations' steps, but every structure here ends on DFT's own forces (at most 0.06 eV/Å, or 0.08 in the other relaxed methods).", "definitions": "A cluster is heaped if an atom sits on top of others, or stands over 1.2 Å above one and clearly further from the slab, so an upright one counts. Any other is called flat, and can be tilted, puckered or even three-dimensional. Either may be a saddle. One under which a bond of the slab has parted counts apart, as reacted. Reactions, alloying and defects weren't searched for. But for their difference, the energies are of the lower of flat and heaped, and a positive binding is a gain.", "known_errors": "This method missed our own marks against measurements. In r²SCAN+rVV10, dimers' binding on metals had a median error of 47% (0.09 eV; always guessing the measured median gives 34%), too strong in 6 of 14, with the right sign in 10 of 11 changes over 0.1 eV. Lone atoms' binding, nearly all on metals, had a median error of 26% (0.53 eV; always guessing the measured median gives 15%), too strong in 21 of 26, with the right sign in 48 of 62 changes over 0.1 eV. Whether the flat cluster of six is the lower gave the observed wetting in 50 of 59 pairs, and wrongly said 'wets' in 9 and 'does not wet' in 0, while guessing that metals alone are wetted gets 50. No nitride, silica or passivated face was among these. A search of twice the effort from another seed, on 25 random pairs of this sort, ended over 0.1 eV lower for 8 of 129 structures and as much higher for 1 (by at most 1.2 eV, or 11% of that one's binding against free atoms). It found 6 forms that the first hadn't, and missed 3. With a denser mesh (and a metal one layer thicker) or a wider sheet, the binding per atom of 12 clusters of four against free atoms moved by at most 0.09 eV (2%). Heaped less flat moved by at most 0.11 eV (10% of its mean size), but for one case whose new search missed the lowest heap, by 2.0 eV.", "doubts": ["Some of these results are doubtful; see the notes after them."], "energies_eV": {"heaped less flat, for the whole cluster (positive if flat is lower)": {"r²SCAN+rVV10": -2.11, "PBEsol": -2.49, "rev-vdW-DF2": -2.03, "HSE06+D3(BJ)": -1.32}, "binding per atom, against lone adatoms": {"r²SCAN+rVV10": 2.41, "HSE06+D3(BJ)": 2.06}, "binding of the last atom, against a lone adatom": {"r²SCAN+rVV10": 3.58}, "energy per atom over the bulk metal": {"r²SCAN+rVV10": 2.86, "PBEsol": 2.76, "rev-vdW-DF2": 2.7}, "binding per atom, against free atoms": {"r²SCAN+rVV10": 3.13, "PBEsol": 4.36, "rev-vdW-DF2": 4.06, "HSE06+D3(BJ)": 3.08}, "binding against two clusters, of 4 and 2 atoms": {"r²SCAN+rVV10": 4.8, "PBEsol": 5.43, "rev-vdW-DF2": 4.77, "HSE06+D3(BJ)": 3.89}, "binding against two clusters, of 3 and 3 atoms": {"r²SCAN+rVV10": 5.7, "PBEsol": 6.17, "rev-vdW-DF2": 5.58}}, "agreement_on_the_sign": {"heaped less flat, for the whole cluster (positive if flat is lower)": "all 4 methods agree", "binding per atom, against lone adatoms": "all 4 methods agree"}, "structures_in_r²SCAN+rVV10": {"surface_cell_ang": [[13.2, 0.0], [6.6, 11.43]], "flat": {"shape": "planar", "raised_atoms": 0, "distances_between_neighbours_ang": [2.12, 2.13, 2.39, 2.39, 2.42, 2.48, 2.52, 2.73, 2.73], "each_atom's_nearest_in_the_slab_ang": ["Se 2.61", "Se 2.52", "Se 2.64", "Se 2.65", "Se 2.71", "Se 2.73"], "heights_over_the_clean_slab's_highest_atom_but_H_ang": [2.45, 2.42, 2.59, 2.56, 2.55, 2.56], "largest_move_of_a_slab_atom_but_H_ang": 0.11, "bader_charge_e": 1.06, "atoms'_Hirshfeld_moments_muB": [1.0, -0.3, -0.9, -0.9, 0.8, 0.8], "moment_of_the_cell_muB": 0.0, "highest_filled_and_lowest_empty_level_on_the_mesh_from_the_vacuum_eV": [-4.12, -3.93], "binding_within_the_cluster_lifted_off_and_frozen_eV": 13.1, "binding_of_that_frozen_cluster_to_the_slab_eV": 3.58, "distance_to_its_periodic_image_ang": 8.1, "atoms_from_its_middle_ang": ["Mo 1.73 0.00 -0.07", "Mo -0.65 -0.01 -0.10", "Mo 0.76 2.33 0.06", "Mo 0.83 -2.31 0.04", "Mo -1.36 2.29 0.03", "Mo -1.30 -2.31 0.04"], "nearest_slab_atoms_ang": ["Se -0.57 -0.01 -2.62", "Se 2.74 -0.01 -2.48", "Se 1.13 2.88 -2.49", "Se 1.13 -2.89 -2.52", "Se -2.14 2.83 -2.51", "Se -2.16 -2.85 -2.50"]}, "heaped": {"shape": "three-dimensional", "raised_atoms": 3, "distances_between_neighbours_ang": [2.36, 2.38, 2.4, 2.42, 2.45, 2.48, 2.52, 2.54, 2.59, 2.6, 2.61, 2.79], "each_atom's_nearest_in_the_slab_ang": ["Se 4.09", "Se 2.48, Se 2.70, Se 2.72", "Se 2.50", "Se 4.21", "Se 4.20", "Se 2.45, Se 2.63, Se 2.63"], "heights_over_the_clean_slab's_highest_atom_but_H_ang": [3.66, 1.75, 1.99, 3.91, 3.83, 1.65], "largest_move_of_a_slab_atom_but_H_ang": 0.16, "bader_charge_e": 1.09, "atoms'_Hirshfeld_moments_muB": [0.0, 0.0, 0.0, 0.0, 0.0, 0.0], "moment_of_the_cell_muB": 0.0, "highest_filled_and_lowest_empty_level_on_the_mesh_from_the_vacuum_eV": [-3.73, -3.33], "binding_within_the_cluster_lifted_off_and_frozen_eV": 14.2, "binding_of_that_frozen_cluster_to_the_slab_eV": 4.59, "distance_to_its_periodic_image_ang": 10.4, "atoms_from_its_middle_ang": ["Mo -1.30 0.80 0.86", "Mo -1.17 -0.97 -1.05", "Mo 1.36 -0.85 -0.81", "Mo -0.16 -1.28 1.11", "Mo 1.06 0.84 1.03", "Mo 0.21 1.46 -1.15"], "nearest_slab_atoms_ang": ["Se 0.23 -0.20 -2.94", "Se 1.88 2.71 -2.74", "Se -1.47 2.71 -2.75", "Se -1.46 -3.05 -2.76", "Se -3.11 -0.15 -2.76", "Se 1.86 -3.02 -2.78", "Se 3.50 -0.17 -2.78", "W 0.21 1.79 -4.48"]}}, "states_in_HSE06+D3(BJ)": {"flat": {"moment_of_the_cell_muB": 0.0, "highest_filled_and_lowest_empty_level_on_the_mesh_from_the_vacuum_eV": [-4.1, -3.66]}, "heaped": {"moment_of_the_cell_muB": 0.0, "highest_filled_and_lowest_empty_level_on_the_mesh_from_the_vacuum_eV": [-3.8, -3.15]}, "clean slab": {"band_edges_from_the_vacuum_on_a_3x3_mesh_through_Gamma_eV": [-5.48, -3.44]}, "D3's_part_of_heaped_less_flat_which_can_jump_with_coordination_eV": 0.81}, "lone_adatom": {"binding_against_the_free_atom_eV": {"r²SCAN+rVV10": 0.72, "HSE06+D3(BJ)": 1.01}, "in_r²SCAN+rVV10": {"each_atom's_nearest_in_the_slab_ang": ["Se 2.84, Se 2.85, Se 2.85"], "heights_over_the_clean_slab's_highest_atom_but_H_ang": [2.11], "largest_move_of_a_slab_atom_but_H_ang": 0.03, "bader_charge_e": 0.34, "atoms'_Hirshfeld_moments_muB": [5.0], "moment_of_the_cell_muB": 6.0, "highest_filled_and_lowest_empty_level_on_the_mesh_from_the_vacuum_eV": [-4.3, -3.48]}}, "free_atom's_unpaired_electrons": {"r²SCAN+rVV10": 6.0, "PBEsol": 6.0, "rev-vdW-DF2": 6.0, "HSE06+D3(BJ)": 6.0}, "bulk_metal_cohesive_energy_eV": {"r²SCAN+rVV10": 5.99, "PBEsol": 7.12, "rev-vdW-DF2": 6.76}, "clean_slab_in_r²SCAN+rVV10": {"band_edges_from_the_vacuum_on_a_3x3_mesh_through_Gamma_eV": [-5.35, -3.64]}, "other_runs": "Those of the lone adatom, the clean slab and the other references are in this pair's record of two atoms, and each smaller cluster's in its own.", "notes_on_the_results": {"doubts": ["With 2 and 4 Mo a reacted structure lies lower in r²SCAN+rVV10, so the intact ones that the energies use are only metastable.", "The program questioned the state or energy of the flat cluster in r²SCAN+rVV10 (unconfirmed_state) and the flat cluster in HSE06+D3(BJ) (unconfirmed_state)."]}, "run_times": ["relaxations with a learned potential, and not DFT, 5 runs (54 atoms): 1 to 18 s each on one shared H100.", "search for a cluster's structures on the learned potential PET-MAD-S v1.6.0 (54 atoms): 358 s on 8 vCPUs (AMD EPYC).", "search for a cluster's structures on the learned potential PET-OMat-S v1.0.0 (54 atoms): 309 s on 8 vCPUs (AMD EPYC).", "r²SCAN+rVV10 points of a first look at a cluster, in the DFT code, 15 runs (54 atoms): 283 to 807 s each on 8 vCPUs (AMD EPYC, Intel Xeon).", "r²SCAN+rVV10 points of a first look at a cluster (first steps chosen on PET-MAD-S v1.6.0, corrected to them), in the DFT code, 5 runs (54 atoms): 360 to 749 s each on 8 vCPUs (AMD EPYC).", "r²SCAN+rVV10 points of a first look at a cluster (first steps chosen on PET-OMat-S v1.0.0, corrected to them), in the DFT code, 4 runs (54 atoms): 373 to 437 s each on 8 vCPUs (AMD EPYC).", "r²SCAN+rVV10 points that relax a cluster (first steps chosen on PET-OMat-S v1.0.0, corrected to them), in the DFT code (54 atoms): 72 s on 8 vCPUs (AMD EPYC).", "r²SCAN+rVV10 points that relax a cluster (first steps chosen on PET-MAD-S v1.6.0, corrected to them), in the DFT code, 2 runs (54 atoms): 551 to 574 s each on 8 vCPUs (AMD EPYC).", "r²SCAN+rVV10 points that relax a cluster, with the search for lower states (first steps chosen on PET-OMat-S v1.0.0, corrected to them), in the DFT code (54 atoms): 1,238 s on 16 vCPUs (AMD EPYC).", "r²SCAN+rVV10 points that relax a cluster, with the search for lower states (first steps chosen on PET-MAD-S v1.6.0, corrected to them), in the DFT code, 2 runs (54 atoms): 511 to 623 s each on 16 vCPUs (AMD EPYC).", "PBEsol points that relax a cluster, with the search for lower states (first steps chosen on PET-OMat-S v1.0.0, corrected to them), in the DFT code (54 atoms): 454 s on 16 vCPUs (AMD EPYC).", "rev-vdW-DF2 points that relax a cluster, with the search for lower states (first steps chosen on PET-OMat-S v1.0.0, corrected to them), in the DFT code (54 atoms): 728 s on 16 vCPUs (AMD EPYC).", "HSE06+D3(BJ) single point of a cluster on its slab, with the search for lower states, in the DFT code, 2 runs (54 atoms): 115 to 119 s each on one H200.", "r²SCAN+rVV10 single points of a cluster lifted off its slab, with the search for lower states, in the DFT code, 2 runs (6 atoms): 205 to 408 s each on 8 vCPUs (AMD EPYC).", "PBEsol points that relax a cluster, with the search for lower states (first steps chosen on PET-MAD-S v1.6.0, corrected to them), in the DFT code (54 atoms): 242 s on 16 vCPUs (AMD EPYC).", "rev-vdW-DF2 points that relax a cluster, with the search for lower states (first steps chosen on PET-MAD-S v1.6.0, corrected to them), in the DFT code (54 atoms): 297 s on 16 vCPUs (AMD EPYC)."]}